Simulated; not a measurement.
{"formula": "MgSb", "space_group": "Pbca", "property": "phonon spectrum", "method": {"name": "harmonic phonons by finite displacements in r²SCAN+rVV10", "program": "The DFT code for the forces and phonopy 4.13 for the interpolation, with our own scripts for the force constants and sums", "known_error": "In our tests of r²SCAN on insulators without moments, the highest optical frequency at Γ, without any longitudinal shift, was typically 1.3% from the measured one (91 crystals) and the entropy at 298 K 1.2% (62), with nine in ten within about 6 and 4%, but one soft polar mode was 30% too low."}, "notes": ["The force constants are from frozen waves at 8 distinct wavevectors, on a superlattice that is at least 12 Å across.", "The LO–TO splitting is from Born charges and ε∞ found by perturbation theory with r²SCAN.", "The optical frequencies at Γ are without the shift of the longitudinal modes.", "The sums over the modes are given whether or not the crystal survives to each temperature, and leave out anharmonicity and thermal expansion.", "An instability between the calculated wavevectors could be missed, as could a weak one to a uniform strain.", "The Debye temperature is that of a Debye spectrum with the same mean frequency, and can lie far from the usual one, which rests on the sound waves.", "The dispersion's lines are in the reciprocal axes of the conventional cell, and run from Γ up to the wave that doubles the primitive cell. A point with * is interpolated, which is least sure for the lowest branches, and can make a real mode imaginary. At ζ = 0 the longitudinal modes have their shift for that direction.", "Wavevectors q are in the reciprocal axes of the conventional cell.", "The values leave out spin–orbit coupling.", "The remaining notes are on the crystal's structure and ground state.", "Without spin–orbit coupling, a narrow gap in r²SCAN+rVV10 of a compound of Sb, Te, Hg or Tl can be too wide as well as too narrow."], "values": {"has_imaginary_modes": false, "highest_frequency_cm-1": 286, "optical_frequencies_at_gamma_cm-1": [33, 46, 49, 55, 58, 59, 64, 65, 68, 81, 86, 92, 96, 111, 113, 120, 126, 148, 151, 151, 155, 159, 160, 163, 170, 176, 181, 197, 200, 205, 212, 219, 224, 227, 229, 229, 241, 253, 254, 258, 259, 261, 263, 270, 281], "highest_longitudinal_frequency_at_gamma_cm-1": 286, "frequencies_at_zone_boundary_cm-1": {"q = (0, 1/2, 0)": [25, 25, 38, 38, 44, 44, 58, 58, 63, 63, 75, 75, 82, 82, 92, 92, 111, 111, 114, 114, 155, 155, 158, 158, 159, 159, 168, 168, 177, 177, 198, 198, 210, 210, 221, 221, 231, 231, 234, 234, 256, 256, 256, 256, 263, 263, 283, 283], "q = (0, 0, 1/2)": [26, 26, 42, 42, 55, 55, 55, 55, 66, 66, 68, 68, 87, 87, 94, 94, 96, 96, 120, 120, 150, 150, 154, 154, 161, 161, 170, 170, 189, 189, 190, 190, 217, 217, 224, 224, 227, 227, 231, 231, 256, 256, 259, 259, 265, 265, 272, 272], "q = (1/2, 1/2, 0)": [44, 44, 44, 44, 60, 60, 60, 60, 67, 67, 67, 67, 84, 84, 84, 84, 113, 113, 113, 113, 151, 151, 151, 151, 165, 165, 165, 165, 186, 186, 186, 186, 219, 219, 219, 219, 239, 239, 239, 239, 257, 257, 257, 257, 263, 263, 263, 263], "q = (0, 1/2, 1/2)": [45, 45, 45, 45, 51, 51, 51, 51, 72, 72, 72, 72, 87, 87, 87, 87, 105, 105, 105, 105, 154, 154, 154, 154, 166, 166, 166, 166, 188, 188, 188, 188, 223, 223, 223, 223, 228, 228, 228, 228, 258, 258, 258, 258, 266, 266, 266, 266], "q = (1/2, 0, 1/2)": [45, 45, 45, 45, 59, 59, 59, 59, 69, 69, 69, 69, 85, 85, 85, 85, 107, 107, 107, 107, 155, 155, 155, 155, 169, 169, 169, 169, 181, 181, 181, 181, 223, 223, 223, 223, 233, 233, 233, 233, 255, 255, 255, 255, 270, 270, 270, 270], "q = (1/2, 0, 0)": [48, 48, 49, 49, 51, 51, 56, 56, 66, 66, 72, 72, 75, 75, 99, 99, 104, 104, 120, 120, 149, 149, 152, 152, 164, 164, 165, 165, 185, 185, 186, 186, 217, 217, 219, 219, 239, 239, 240, 240, 252, 252, 255, 255, 265, 265, 267, 267], "q = (1/2, 1/2, 1/2)": [49, 49, 49, 49, 59, 59, 59, 59, 67, 67, 67, 67, 85, 85, 85, 85, 105, 105, 105, 105, 158, 158, 158, 158, 171, 171, 171, 171, 180, 180, 180, 180, 224, 224, 224, 224, 233, 233, 233, 233, 256, 256, 256, 256, 268, 268, 268, 268]}, "dispersion_cm-1": {"(ζ, 0, 0)": {"ζ = 0": [0, 0, 0, 33, 46, 49, 55, 58, 59, 65, 65, 68, 81, 86, 92, 96, 111, 113, 121, 126, 151, 151, 154, 155, 159, 160, 163, 170, 176, 181, 197, 200, 205, 219, 224, 227, 229, 229, 238, 241, 254, 257, 258, 259, 261, 263, 270, 281], "ζ = 1/4*": [30, 31, 42, 48, 48, 50, 52, 56, 60, 66, 68, 75, 82, 83, 85, 88, 110, 115, 119, 121, 147, 152, 154, 157, 157, 163, 165, 168, 179, 184, 192, 195, 213, 218, 219, 225, 232, 237, 240, 240, 254, 255, 256, 257, 262, 267, 267, 273], "ζ = 1/2": [48, 48, 49, 49, 51, 51, 56, 56, 66, 66, 72, 72, 75, 75, 99, 99, 104, 104, 120, 120, 149, 149, 152, 152, 164, 164, 165, 165, 185, 185, 186, 186, 217, 217, 219, 219, 239, 239, 240, 240, 252, 252, 255, 255, 265, 265, 267, 267]}, "(0, ζ, 0)": {"ζ = 0": [0, 0, 0, 33, 49, 49, 55, 58, 59, 64, 65, 68, 81, 86, 92, 96, 111, 113, 120, 126, 148, 151, 155, 157, 159, 160, 163, 170, 176, 181, 197, 200, 205, 212, 219, 224, 227, 229, 229, 241, 253, 254, 259, 261, 263, 270, 281, 286], "ζ = 1/4*": [14, 21, 31, 41, 47, 48, 51, 56, 58, 64, 67, 70, 84, 85, 92, 104, 105, 108, 119, 121, 150, 153, 157, 157, 160, 162, 163, 170, 176, 179, 197, 199, 207, 212, 220, 223, 229, 230, 230, 239, 253, 254, 259, 261, 262, 266, 281, 285], "ζ = 1/2": [25, 25, 38, 38, 44, 44, 58, 58, 63, 63, 75, 75, 82, 82, 92, 92, 111, 111, 114, 114, 155, 155, 158, 158, 159, 159, 168, 168, 177, 177, 198, 198, 210, 210, 221, 221, 231, 231, 234, 234, 256, 256, 256, 256, 263, 263, 283, 283]}, "(0, 0, ζ)": {"ζ = 0": [0, 0, 0, 33, 46, 49, 58, 58, 59, 64, 65, 68, 81, 86, 92, 96, 111, 113, 120, 126, 148, 151, 151, 155, 159, 160, 163, 176, 181, 183, 197, 200, 205, 212, 219, 227, 229, 229, 235, 241, 253, 254, 258, 259, 261, 270, 273, 281], "ζ = 1/4*": [14, 25, 32, 38, 42, 50, 56, 61, 63, 64, 67, 71, 82, 84, 92, 95, 104, 111, 115, 125, 150, 150, 151, 155, 160, 162, 164, 174, 184, 185, 193, 197, 210, 216, 222, 225, 227, 229, 234, 236, 255, 255, 258, 260, 260, 271, 273, 276], "ζ = 1/2": [26, 26, 42, 42, 55, 55, 55, 55, 66, 66, 68, 68, 87, 87, 94, 94, 96, 96, 120, 120, 150, 150, 154, 154, 161, 161, 170, 170, 189, 189, 190, 190, 217, 217, 224, 224, 227, 227, 231, 231, 256, 256, 259, 259, 265, 265, 272, 272]}}, "density_of_states": {"bin_width_cm-1": 20, "percent_of_modes": [0, 3, 12, 10, 8, 7, 0, 9, 9, 7, 4, 13, 8, 9, 0]}, "mean_frequency_cm-1": 154, "mean_frequency_by_element_cm-1": {"Mg": 202, "Sb": 105}, "debye_temperature_of_the_mean_frequency_K": 295, "widest_gap_cm-1": 20, "branch_groups": [{"branches": 20, "range_cm-1": [0, 126], "kinetic_energy_percent": {"Sb": 85, "Mg": 15}}, {"branches": 20, "range_cm-1": [146, 241], "kinetic_energy_percent": {"Mg": 69, "Sb": 31}}, {"branches": 8, "range_cm-1": [252, 286], "kinetic_energy_percent": {"Mg": 89, "Sb": 11}}], "zero_point_energy_meV_per_atom": 28.6, "vibrational_free_energy_meV_per_atom": {"50 K": 28, "100 K": 22, "200 K": 0, "298 K": -34, "600 K": -180, "1000 K": -433}, "vibrational_entropy_J_per_K_mol_atoms": {"50 K": 5.7, "100 K": 14.5, "200 K": 28.2, "298 K": 37.3, "600 K": 54.2, "1000 K": 66.9}, "isochoric_heat_capacity_J_per_K_mol_atoms": {"50 K": 8.9, "100 K": 16.6, "200 K": 22.1, "298 K": 23.6, "600 K": 24.6, "1000 K": 24.8}, "isochoric_specific_heat_at_298_K_J_per_g_K": 0.323, "mean_on_site_force_constant_N_per_m": {"Mg": 64, "Sb": 104}, "rms_displacement_along_one_axis_at_298_K_Å": {"Mg": 0.134, "Sb": 0.118}, "rms_displacement_along_one_axis_at_0_K_Å": {"Mg": 0.065, "Sb": 0.043}, "rms_displacement_by_axis_at_298_K_Å": {"Mg": {"a": 0.13, "b": 0.13, "c": 0.142}, "Sb": {"a": 0.109, "b": 0.115, "c": 0.128}}}, "structure": {"cell": {"a": 6.295, "b": 8.444, "c": 8.501}, "sites": [["Mg", "8c", 0.0302, 0.1227, 0.1439], ["Sb", "8c", 0.1534, 0.5742, 0.9016]], "relaxed_in": "r²SCAN+rVV10", "starting_structure": "a guess, made by putting other elements into another crystal's structure, and relaxing or resizing it with learned potentials"}, "ground_state": {"method": "r²SCAN+rVV10", "program": "dft", "energy_above_hull_meV_per_atom": 44, "magnetic_order": "none"}, "notes_on_the_results": {"notes": ["The zone's boundary is listed only where a wave doubles the cell. The softest mode there has 84% of its kinetic energy on Sb and 16% on Mg, and moves the atoms mostly along c."]}, "run_times": {"this_property": ["r²SCAN+rVV10 single point (16 atoms, 64 k-points): 43 s on 4 vCPUs (Intel Xeon).", "r²SCAN+rVV10 single point, 54 runs: from 11 s (16 atoms, 64 k-points) to 1.7 min (32 atoms, 32 k-points) on 16 vCPUs, summing to 45 min.", "r²SCAN DFPT permittivity and Born charges with their ground state (16 atoms, 54 k-points, 250-point k-mesh for the density and further k-points of its own for the field's response): 4.5 min on 16 vCPUs (Intel Xeon).", "phonopy, phonon spectrum and thermal properties from given force constants (16 atoms): 2 s on 4 vCPUs (AMD EPYC).", "phonopy, phonon density of states from given force constants (16 atoms): 2 s on 4 vCPUs (AMD EPYC).", "phonopy, phonon dispersion from given force constants (16 atoms): 2 s on 4 vCPUs (AMD EPYC).", "Together these used 13 vCPU-hours."]}}